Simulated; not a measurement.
{"formula": "SrTe3O8", "space_group": "C2/c", "property": "Bader charges", "method": {"name": "r²SCAN, with Bader's analysis of the density", "program": "our DFT code", "known_error": "In our tests on over 100 crystals, our DFT code's and VASP's mean charges of an element differed by 0.01 e in the median, and by about 0.3 e at most, in perchlorates, where our DFT code's match a calculation with all the electrons."}, "notes": ["Sites are numbered by element in the order of the structure's list, and are given only where an element's atoms differ by 0.05 e or more.", "A Bader charge is not an oxidation state: in a salt it's usually smaller, and in an alloy it also counts how the atoms share the space.", "Our own script averages the atoms' charges, and gives any maximum of the density on a bond between two like atoms of a non-metal or metalloid to those atoms.", "The values leave out spin–orbit coupling.", "The remaining notes are on the crystal's structure and ground state.", "The gap in r²SCAN is typically 20 to 30% too narrow, by our tests."], "values": {"mean_charges_e": {"Sr": 1.68, "Te": 2.77, "O": -1.25}, "charges_of_unlike_sites_e": {"Te1": 3.41, "Te2": 2.44}, "mean_basin_volumes_Å3": {"Sr": 16.5, "Te": 14.4, "O": 14.3}}, "structure": {"cell": {"a": 12.897, "b": 5.966, "c": 10.019, "beta": 115.41}, "sites": [["Sr", "4e", 0, 0.4393, 0.25], ["Te", "4a", 0, 0, 0], ["Te", "8f", 0.2117, 0.0932, 0.857], ["O", "8f", 0.0826, 0.2078, 0.6623], ["O", "8f", 0.0938, 0.2336, 0.1112], ["O", "8f", 0.1043, 0.078, 0.4062], ["O", "8f", 0.1891, 0.3905, 0.9098]], "relaxed_in": "r²SCAN", "starting_structure": "a guess, made by putting other elements into another crystal's structure, and relaxing or resizing it with learned potentials"}, "ground_state": {"method": "r²SCAN", "program": "our DFT code", "energy_above_hull_meV_per_atom": 0, "magnetic_order": "none"}, "run_times": {"this_property": ["Our DFT code, r²SCAN single point with Bader charges (24 atoms, 120 k-points): 13 s on 16 vCPUs (AMD EPYC)."]}}